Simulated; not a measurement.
{"reaction": "WOF4 + CH3CH2OH → WO(CH3CH2O)F3 + HF", "what": "Protolysis in the gas: the CH3CH2O of CH3CH2OH takes the place of F on W, and that leaves with its H.", "about": "One reaction of two uncharged molecules in the gas. The first is a precursor for atomic layer or chemical vapour deposition, a fragment of one or the product of its earlier exchanges, and the other a co-reactant, etchant, by-product or radical that it may meet. Such reactions run where doses overlap, and are only analogues of those on a surface. The reaction was listed by rule, so the same pair may react faster in another way, and its molecules may never have been made. Each is taken as a monomer, though some, such as BH3 and many of Al's, dimerise. Formulas show which atoms are joined, and no multiple bonds.", "method": {"program": "PySCF 2.15.1, in Gaussian basis sets with density fitting. Elements beyond Kr have scalar-relativistic core potentials, and lighter ones no relativity.", "search": "The learned potential OrbMol-v2 searched each molecule's shapes, conformers and spins. It sought the path from random guesses with the bonds half made, and by drawing the free molecules together, and followed each saddle down on both sides. Isomers of one complex are taken to interconvert freely.", "structures": "The lowest few forms of each molecule and the lowest path's saddles were relaxed in ωB97X-D3(BJ), in def2-TZVP with def2-SVP on C and H. So were that path's intermediates, and the reactants' complex and the deepest one where the potential binds them by over 34 kJ/mol, in one whole spin. That functional also gave the harmonic vibrations (by finite differences), the dipoles, the Mayer bond orders and the Hirshfeld charges, whose free atoms are spherical, spin-restricted Hartree–Fock ones.", "energies": "Single points on those structures in def2-TZVPD, with no counterpoise correction. ωB97M-V is the main method, and each molecule has the spin that is lowest in it. Open shells are unrestricted, and so is a singlet saddle, pair's complex or molecule with a partly filled d shell, where ωB97X-D3(BJ) finds that lower. Those states were tested for stability only in that functional, from which the others start. The d⁰ molecules of Cr, Ru and Os were tested too, unless a doubt says otherwise, but are taken as open shells only where all four functionals prefer that by 8 kJ/mol or more, since exact exchange favours it. Other singlet molecules are restricted and untested. r²SCAN has no exact exchange, and usually puts barriers too low. Spin–orbit coupling is left out, but for the levels of free O, OH and halogen atoms, which are from separate first-order PBE0 runs in our DFT code.", "CCSD(T)": "On restricted Hartree–Fock orbitals with a frozen core, in def2-TZVPP, plus MP2's change on going to def2-QZVPP. It isn't extrapolated to a complete basis. Transition metals' outer s and p shells, and the d shells of Ga to Br and In to I, are correlated in these valence bases with no counterpoise correction, which overbinds their saddles and complexes (by up to 26 kJ/mol, or 39%, in a few tests in MP2).", "thermal_terms": "Ideal gases at 1 bar, of rigid rotors with unscaled harmonic vibrations, each in one conformer. The entropy of modes under about 100 cm⁻¹ is damped by Grimme's formula. All the methods share these terms.", "rates": "Transition-state theory from the free reactants over each saddle, with Eckart's tunnelling. That is in series with their meeting, as hard spheres 5 Å across, and with the products' parting, by detailed balance with such a meeting (or for a single product, with its falling apart at kT/h). They're forward rates, in the limit of high pressure, with any complex in a steady state. An error of 10 kJ/mol changes one eightfold at 300 °C. The shared entropies' error can be tenfold too, and isn't in the spread."}, "known_errors": ["Against measurements on small molecules, ωB97M-V missed three of our five marks. Its reaction enthalpies are off by 7 kJ/mol on average (8%) in 27 cases with no transition metal, which passed, and by 20 (24%) in 14 with one, which missed. Its 16 rates of abstraction are off threefold on average, which passed. Its 12 other rates are off twentyfold, and their changes between like cases by 106%, which missed. The worst are its only two of transition metals: Ti(NMe2)4 with NH3 is ten million times too slow, for no known reason, and Fe(CO)4 with H2, which changes spin, 20,000 times too fast. Its 20 activation energies are off by 7 kJ/mol (42%), which missed. In that order CCSD(T), which lacks that Ti case, is off by 6%, 16%, elevenfold, eightfold and 21%. Four more cases have no calculated rate. Nearly all the rates are of silanes and germanes, and none is of Mo, W, Ru, Rh or Ir, nor of an exchange between centres, a silylation, an addition to an oxo or a transfer of O.", "In 47 random cases with a rate, most of them small, a separate search from other random starts gave one over ten times higher in 1 (2%), by 300,000 times, and over ten times lower in 2.", "DFT refines only the potential's lowest saddle for a stage, unless that fails. "], "molecules": {"WOF4": {"spin": "singlet", "reacting_bonds": ["W–F 1.85 Å, order 1.02"], "charges_e": ["W +1.01"], "dipole_D": 0.39, "symmetry_number": 4}, "CH3CH2OH": {"spin": "singlet", "reacting_bonds": ["H–O 0.96 Å, order 0.98"], "dipole_D": 1.66, "symmetry_number": 1}, "WO(CH3CH2O)F3": {"spin": "singlet", "reacting_bonds": ["W–O 1.85 Å, order 1.19"], "charges_e": ["W +0.93"], "dipole_D": 4.33, "symmetry_number": 1}, "HF": {"spin": "singlet", "reacting_bonds": ["H–F 0.93 Å, order 0.97"], "dipole_D": 1.9, "symmetry_number": 1}}, "reaction_enthalpy_at_298_K_kJ_mol": {"ωB97M-V": 1.2, "PW6B95-D3(BJ)": -3.9, "PBE0-D3(BJ)": -3.2, "r²SCAN-D4": 0.8, "CCSD(T)": -7.9, "range": "9.1 kJ/mol, of values near zero", "signs": "too near zero to tell"}, "of_which_zero_point_kJ_mol": -6.0, "reaction_entropy_at_298_K_J_mol_K": -14.8, "ωB97M-V_reaction_free_energy_at_1_bar_kJ_mol": {"100 °C": 7.4, "200 °C": 9.9, "300 °C": 12.3, "400 °C": 14.7}, "paths": [{"whole_spin": "singlet", "tries": 176, "path": "The lowest found. A lower one may exist.", "stages": [{"saddle_between": "the reactants' complex and the products' complex, by descents on the potential, whose saddle is like this one", "imaginary_mode_cm-1": "714i", "enthalpy_over_the_free_reactants_at_298_K_kJ_mol": {"ωB97M-V": -7.5, "PW6B95-D3(BJ)": -3.5, "PBE0-D3(BJ)": -7.6, "r²SCAN-D4": -14.1, "CCSD(T)": -11.9, "range": "10.6 kJ/mol, 119% of their mean size", "signs": "agree"}, "of_which_zero_point_kJ_mol": -4.5, "entropy_at_298_K_J_mol_K": -166.2, "parting": ["W–F 2.21 Å, order 0.39", "H–O 1.20 Å, order 0.46"], "forming": ["W–O 2.01 Å, order 0.74", "H–F 1.17 Å, order 0.47"], "charge_on_the_first_reactants_atoms_e": -0.16, "structure_Å": "W 0.00 0.00 0.00; F 1.08 1.47 -0.26; F -1.60 0.74 -1.34; F 0.62 -0.70 -1.61; F -1.00 0.94 1.24; O 0.85 -1.00 1.03; C -2.99 -3.13 -0.73; H -2.97 -4.20 -0.97; H -3.53 -2.60 -1.53; H -3.53 -2.99 0.22; C -1.57 -2.61 -0.61; H -1.01 -3.12 0.19; H -1.01 -2.73 -1.55; O -1.59 -1.21 -0.27; H -1.94 -0.33 -1.02"}], "lowest_complexes_found": [{"what": "the reactants' complex", "enthalpy_over_the_free_reactants_at_298_K_kJ_mol": {"ωB97M-V": -91.2, "PW6B95-D3(BJ)": -86.4, "PBE0-D3(BJ)": -83.0, "r²SCAN-D4": -87.6, "range": "8.2 kJ/mol, 9% of their mean size", "signs": "agree"}, "entropy_at_298_K_J_mol_K": -155.3, "parting": ["W–F 1.87 Å, order 0.98", "H–O 0.97 Å, order 0.95"], "forming": ["W–O 2.34 Å, order 0.26", "H–F 2.53 Å, order 0.00"], "charge_on_the_first_reactants_atoms_e": -0.22}]}], "rates": {"°C": [100, 200, 300, 400], "log10_rate_constant_cm3_per_molecule_and_s": {"ωB97M-V": [-14.1, -14.2, -14.3, -14.3], "PW6B95-D3(BJ)": [-14.7, -14.7, -14.6, -14.6], "PBE0-D3(BJ)": [-14.1, -14.2, -14.3, -14.3], "r²SCAN-D4": [-13.2, -13.5, -13.7, -13.8], "CCSD(T)": [-13.5, -13.7, -13.9, -13.9], "range": [1.5, 1.2, 0.9, 0.8]}, "ωB97M-V_log10_chance_per_collision": [-4.7, -4.8, -4.9, -4.9], "ωB97M-V_limited_at_300_°C_by": "a saddle", "ωB97M-V_tunnelling_factor_at_the_highest_saddle": [1.0, 1.0, 1.0, 1.0]}, "doubts": ["Some of these results are doubtful; see the notes after them."], "notes_on_the_results": {"doubts": ["Its highest saddle lies below the free reactants in electronic energy, where transition-state theory overstates the rate. No barrier was sought on the way into the complex before it."]}, "run_times": ["search over shapes, conformers and spins, with the learned potential OrbMol-v2, 4 runs (2 to 13 atoms): 12 to 64 s each on 4 vCPUs (AMD EPYC, Intel Xeon).", "ωB97X-D3(BJ) relaxations and vibrations, and single points in four functionals, in PySCF, 2 runs (6 to 13 atoms): 185 to 1,437 s each on 8 vCPUs (AMD EPYC).", "ωB97X-D3(BJ) relaxations and vibrations, and single points in four functionals, in PySCF, 2 runs (2 to 9 atoms): 10 to 112 s each on 4 vCPUs (AMD EPYC, Intel Xeon).", "search for a reaction's path, with the learned potential OrbMol-v2, 2 runs (15 atoms): 235 to 442 s each on 16 vCPUs (AMD EPYC, Intel Xeon).", "ωB97X-D3(BJ) saddle search and vibrations, and single points in four functionals, in PySCF (15 atoms): 1,214 s on 8 vCPUs (AMD EPYC).", "ωB97X-D3(BJ) relaxation of a complex, its vibrations, and single points in four functionals, in PySCF (15 atoms): 931 s on 8 vCPUs (AMD EPYC).", "CCSD(T) in a triple-zeta basis, and MP2 in that and a quadruple-zeta one, in PySCF (15 atoms): 4,290 s on 32 vCPUs (AMD EPYC).", "CCSD(T) in a triple-zeta basis, and MP2 in that and a quadruple-zeta one, in PySCF (6 atoms): 486 s on 8 vCPUs (AMD EPYC).", "CCSD(T) in a triple-zeta basis, and MP2 in that and a quadruple-zeta one, in PySCF, 2 runs (2 to 9 atoms): 4 to 73 s each on 4 vCPUs (AMD EPYC, Intel Xeon).", "CCSD(T) in a triple-zeta basis, and MP2 in that and a quadruple-zeta one, in PySCF (13 atoms): 4,054 s on 16 vCPUs (AMD EPYC)."]}